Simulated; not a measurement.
{"formula": "Hf4IrAu", "space_group": "P4/mmm", "property": "plasma frequency and Fermi velocity", "method": {"name": "r²SCAN", "program": "The DFT code and BoltzTraP2 26.3.1", "known_error": "In our tests on 28 metals, its plasma frequencies missed the measured ones by 13% in the median and were mostly too high, most of all in the magnets Fe and FeSn, at 1.7 and 2.6 times the measured."}, "notes": ["BoltzTraP2 interpolated the bands from 424 irreducible k-points. The sums over the Fermi surface are at 300 K, without spin–orbit coupling. The plasma frequency is Drude's, unscreened. All electrons are taken to have one mean free path λ, which isn't calculated. Correlations that make electrons heavier are left out."], "values": {"plasma_frequency_eV": 3.69, "rms_fermi_velocity_1e5_m_per_s": 4.43, "resistivity_times_mean_free_path_1e-16_ohm_m2": 17.3, "lowest_plasma_frequency_eV": 2.52, "highest_plasma_frequency_eV": 4.16, "resistivity_times_mean_free_path_along_best_axis_1e-16_ohm_m2": 13.6, "resistivity_times_mean_free_path_along_worst_axis_1e-16_ohm_m2": 37.9}, "structure": {"cell": {"a": 3.237, "c": 11.183}, "sites": [["Hf", "2g", 0, 0, 0.3315], ["Hf", "2h", 0.5, 0.5, 0.1491], ["Ir", "1a", 0, 0, 0], ["Au", "1d", 0.5, 0.5, 0.5]], "relaxed_in": "r²SCAN", "starting_structure": "a guess, made by putting other elements into a structure that a learned potential had relaxed, and scaling its cell"}, "ground_state": {"method": "r²SCAN", "program": "dft", "energy_above_hull_meV_per_atom": 50, "magnetic_order": "none"}, "notes_on_the_results": {"notes": ["The plasma frequency is 4.16 eV in the ab plane and 2.52 along c, with a root mean square of 3.69. On their own k-mesh, these sums have 0.52 states per eV and atom at the Fermi level.", "The resistivity times λ is 13.6 × 10⁻¹⁶ Ω m² in the ab plane and 37.9 along c, with a harmonic mean of 17.3."]}, "run_times": {"this_property": ["r²SCAN single point with band energies, 2 runs (6 atoms, 392 k-points): 14 s (bands at 72 k-points) and 22 s (bands at 168 k-points) on 4 vCPUs (AMD EPYC).", "r²SCAN single point with band energies, 3 runs (6 atoms, 392 k-points): from 13 s (bands at 424 k-points) to 15 s (bands at 320 k-points) on 16 vCPUs (AMD EPYC), summing to 42 s.", "BoltzTraP2, band interpolation and Boltzmann transport, 3 runs (6 atoms, 4 bands): from 5 s (168 irreducible k-points) to 6 s (72 irreducible k-points) on 4 vCPUs (AMD EPYC), summing to 16 s.", "Together these used 15 vCPU-minutes."]}}